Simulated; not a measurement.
{"formula": "NbAsO4", "space_group": "Pnna", "property": "Bader charges", "method": {"name": "r²SCAN, with Bader's analysis of the density", "program": "our DFT code", "known_error": "In our tests on over 100 crystals, our DFT code's and VASP's mean charges of an element differed by 0.01 e in the median, and by about 0.3 e at most, in perchlorates, where our DFT code's match a calculation with all the electrons."}, "notes": ["Sites are numbered by element in the order of the structure's list, and are given only where an element's atoms differ by 0.05 e or more.", "A Bader charge is not an oxidation state: in a salt it's usually smaller, and in an alloy it also counts how the atoms share the space.", "Our own script averages the atoms' charges, and gives any maximum of the density on a bond between two like atoms of a non-metal or metalloid to those atoms.", "The remaining notes are on the crystal's structure and ground state.", "The gap in r²SCAN is typically 20 to 30% too narrow, by our tests."], "structure": {"cell": {"a": 5.462, "b": 11.742, "c": 5.029}, "sites": [["Nb", "4d", 0.139, 0.25, 0.25], ["As", "4c", 0.25, 0, 0.6487], ["O", "8e", 0.0874, 0.0899, 0.4161], ["O", "8e", 0.1486, 0.7002, 0.5083]], "relaxed_in": "r²SCAN", "starting_structure": "a guess, made by putting other elements into another crystal's structure, and relaxing or resizing it with learned potentials"}, "values": {"mean_charges_e": {"Nb": 2.9, "As": 1.86, "O": -1.19}, "charges_of_unlike_sites_e": {"O1": -1.23, "O2": -1.15}, "mean_basin_volumes_Å3": {"Nb": 9.1, "As": 16.0, "O": 13.9}}, "ground_state": {"method": "r²SCAN", "program": "our DFT code", "energy_above_hull_meV_per_atom": 52, "magnetic_order": "none"}, "notes_on_the_results": {"notes": ["The remaining notes are on the crystal's structure and ground state.", "Another structure of this formula, one built by analogy with a form of BiNbO₄, in space group P-1, lies 33 meV per atom below the crystal."]}, "run_times": {"this_property": ["Our DFT code, r²SCAN single point with Bader charges (24 atoms, 120 k-points): 44 s on 4 vCPUs (AMD EPYC)."]}}